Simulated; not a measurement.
{"series": "Local modes of F_i in wurtzite GaN, by charge", "what_changes": "the charge", "about": "These values are gathered from the members' own records, and the series may have further members that aren't given here. A pair of members is compared in the methods that have both. The methods disagree on it if two put it in opposite orders, each by more than any stated margin, and it's otherwise too close to tell if one is within that margin. Signs are counted likewise. A percentage is null where the mean size is within the margin. Agreement between methods doesn't show that they're right.", "quantities": [{"quantity": "the harmonic wavenumber of the highest local vibrational mode of the defect's light atoms and their neighbours, in cm⁻¹", "methods_and_checks": ["Plane-wave PAW DFT in VASP, by finite displacements, in cells of 64 to 224 sites. Each method relaxes the defect itself, on one fixed lattice. A mode counts as local only outside the host's phonon bands, so a defect with none may still vibrate faster than one whose mode lies in a gap between them. Another method's value is for the mode that is highest in r²SCAN, though it may not be that method's own highest. It's r²SCAN's value times their ratio, which may be from a smaller cell or fewer k-points. A small v is a vacancy. For modes of heavier atoms, r²SCAN passed a check against 45 measured lines in semiconductors, with none in an oxide. It found no mode for one. Its harmonic values of the rest were 2.0% off on average and 9% at worst, and its changes between defects in one host were 8% off, with the right sign in 269 of the 270 that were over 3%. HSE06 was about 2% off, and PBEsol and RPBE 3 to 4% too low."], "members": [{"member": "-1", "note": "In r²SCAN it lies 10% above the host's phonon bands. It's mostly a motion of the atoms about the light ones.", "r²SCAN": 814.0, "HSE06": 815.0, "PBEsol": 788.0, "RPBE": 802.0}, {"member": "+1", "note": "In r²SCAN it lies 5% above the host's phonon bands, but so near them that the longest longitudinal optical waves, which the cell lacks, may reach it. The light atom with the largest share is F (47%), which is nearest to N at 1.52 Å and Ga at 1.92 Å.", "r²SCAN": 777.0, "HSE06": 887.0, "PBEsol": 748.0, "RPBE": 740.0}], "agreement": {"margin": 10.0, "all methods": {"on_each_member's_sign": {"agree": 2, "disagree": 0}, "on_each_pair's_order": {"agree": 0, "disagree": 1}}, "HSE06 against r²SCAN": {"on_each_member's_sign": {"agree": 2, "disagree": 0}, "on_each_pair's_order": {"agree": 0, "disagree": 1}, "mean_difference": 55.5, "mean_absolute_difference_as_percent_of_the_mean_size": 7.0, "mean_absolute_difference_in_changes_between_members_as_percent_of_their_mean_size": 294.6}, "PBEsol against r²SCAN": {"on_each_member's_sign": {"agree": 2, "disagree": 0}, "on_each_pair's_order": {"agree": 1, "disagree": 0}, "mean_difference": -27.5, "mean_absolute_difference_as_percent_of_the_mean_size": 3.5, "mean_absolute_difference_in_changes_between_members_as_percent_of_their_mean_size": 8.1}, "RPBE against r²SCAN": {"on_each_member's_sign": {"agree": 2, "disagree": 0}, "on_each_pair's_order": {"agree": 1, "disagree": 0}, "mean_difference": -24.5, "mean_absolute_difference_as_percent_of_the_mean_size": 3.1, "mean_absolute_difference_in_changes_between_members_as_percent_of_their_mean_size": 67.6}}}]}